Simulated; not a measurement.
{"material": "F-43m BeTe(110) on R-3m RbSmS₂(0001)", "family": "junctions of semiconductors and insulators", "design": {"substrate": "RbSmS2", "film": "BeTe", "fit": 1}, "method": "One abrupt interface between two stoichiometric slabs in vacuum, at 0 K, with the film strained to the substrate. Indices are on the axes of each space group's standard setting. Each crystal was relaxed beforehand in r²SCAN+rVV10 in VASP. The learned potential PET-MAD ranked its faces and endings, and with D3 chose the arrangement, and but for magnetic metals and some other magnets set the film's thinning and inner displacements and each slab's far face, which DFT holds as they are. r²SCAN+rVV10 in our DFT code (PAW, 480 eV, dipole correction) relaxed up to 6 Å on each side of the interface, and the same atoms of each slab alone, for up to three pairs of endings. The values are those of the pair with the highest work of separation less the cost of its two cuts, which is the potential's less what the bare slabs gain in DFT. Band edges are those of the unstrained bulk crystals in HSE06, plus any spin–orbit shift from r²SCAN in VASP, lined up by the atoms' potentials in each slab's middle, and followed to the interface along any field there.", "check_against_measurements": {"summary": "The valence offsets were compared with published measurements on 103 pairs, whatever face was measured, and the conduction offsets on 40, many of them derived from measured gaps. They were 0.91 and 0.93 eV off (root mean square). Half of the valence offsets were within 0.38 eV, but 19 missed by over 1 eV, and the worst by 3.9 eV. Sorted afterwards, those with a face that is said to be made neutral by a partly filled plane, or with a warning of a field, did no better than predicting no change, and those with a gap of over 6 eV were about 1.2 eV off. The work and the dipole are unchecked. About a fifth of the library was added after this comparison: most of its magnets, ordered alloys and semimetals, every crystal of over 24 atoms, and those with Pr, Nd or a noble gas.", "properties": {"valence offset": {"bar": "missed, with a mean error in a change of 0.92 eV, against a bar of 0.35 and 1.76 for predicting no change", "least_change_taken_as_resolved": "0.95 eV"}, "conduction offset": {"bar": "missed, with a mean error in a change of 0.70 eV, against a bar of 0.35 and 1.42 for predicting no change", "least_change_taken_as_resolved": "0.95 eV"}}}, "known_limit": "Where our DFT code holds a lanthanide's 4f shell in the core, it uses pslibrary's PAW files with an added f projector. That projector was set by agreement with VASP, so a repeat in VASP isn't wholly independent. Our DFT code often warns that a k-mesh, which is shifted off Γ, lacks the crystal's symmetry. For 107 bulk crystals with that warning, the HSE06 gaps were within 0.1 eV of VASP's. Its effect on the slabs is untested.", "warnings": ["The 4f electrons of Sm are held in the core, as for a trivalent atom, by pslibrary's PAW files with an added f projector that was set by agreement with VASP.", "Nothing tests how far the two crystals would react in time, or whether this interface could be grown. Other faces, endings or oxygen contents can give very different values."], "caution": "Some of these results are doubtful; see the notes after them.", "substrate": {"formula": "RbSmS2", "space_group": "R-3m", "lattice_lengths_A": [4.138, 4.138, 22.897], "face": "(0001)", "cells_in_the_ending": 2, "outer_planes_before_relaxing": "Rb, S₂ at 2.3 Å", "on_the_relaxed_bare_face": "each element's outermost atom lies at a depth of 0.0 Å for Rb, 2.0 Å for S and 3.5 Å for Sm", "hse06_gap_eV": 3.09, "r2scan_rvv10_gap_without_spin_orbit_coupling_eV": 2.55, "spin_orbit_coupling_included": true, "bare_ionisation_energy_eV": 2.3, "bare_electron_affinity_eV": -0.79}, "film": {"formula": "BeTe", "space_group": "F-43m", "lattice_lengths_A": [5.645, 5.645, 5.645], "face": "(110)", "cells_in_the_ending": 1, "outer_planes_before_relaxing": "BeTe, BeTe at 2.0 Å", "on_the_relaxed_bare_face": "each element's outermost atom lies at a depth of 0.0 Å for Te and 0.6 Å for Be", "note": "The lattice lengths are the unstrained crystal's, and the bare levels the strained film's.", "hse06_gap_eV": 2.38, "r2scan_rvv10_gap_without_spin_orbit_coupling_eV": 2.3, "spin_orbit_coupling_included": true, "bare_ionisation_energy_eV": 5.44, "bare_electron_affinity_eV": 3.06}, "fit": "4 cells of BeTe(110) on 6 of RbSmS₂(0001), with [1-10] along [11-20], in 89.0 Å² and 152 atoms; the film is strained by +3.7% and −4.8% in the plane and +1.3% along its normal", "values": {"valence_offset_eV": -1.77, "conduction_offset_eV": -2.47, "work_of_separation_J_per_m2": 0.16, "shortest_distance_across_A": 3.61, "interface_dipole_eV": 1.37, "alignment": "staggered (type II), with the lower conduction edge in BeTe and the higher valence edge in RbSmS₂"}, "standard_errors": {}, "definitions": {"valence_offset_eV": "The film's valence edge less the substrate's.", "conduction_offset_eV": "The film's conduction edge less the substrate's.", "work_of_separation_J_per_m2": "The energy to part the interface into two relaxed slabs, with the film still strained.", "shortest_distance_across_A": "The shortest distance between an atom of the substrate and one of the film.", "interface_dipole_eV": "How far joining raises the film's levels against the substrate's, from where a common vacuum level puts them."}, "search": ["the learned potential PET-MAD, with D3's dispersion, relaxed 32 placings, and has a work of separation of 0.38 J/m² for this one", "RbSmS₂(0001) is made neutral by a partly filled outer plane, and ends, before relaxing and in 2 cells of its face, in Rb, S₂ at 2.3 Å", "BeTe ends, before relaxing and in one cell of its face, in BeTe, BeTe at 2.0 Å", "the potential has no spin, and was given Y in place of Sm"], "other_endings": [], "bonding": "shortest distance across 3.61 Å (Be–Rb, the film's atom first); contacts within 1.17 times their covalent radii and 0.7 Å of both atoms' shortest: Be–Rb 1.1 per nm² at 3.61 Å, Te–Rb 6.7 per nm² at 3.69–4.15 Å", "structure": {"cell_A": [[-2.069, 3.584, 0.0], [-18.622, -10.752, 0.0], [0.0, 0.0, 57.6]], "symbols": "Rb S S Sm Sm S S Rb Rb S S Sm Sm S S Rb Rb S S Sm Sm S S Rb Rb S S Sm Sm S S Rb Rb S S Sm Sm S S Rb Rb S S Sm Sm S S Rb Rb S S Sm Sm S S Rb Rb S S Sm Sm S S Rb Rb S S Sm Sm S S Rb Be Te Be Te Be Te Be Te Be Te Be Te Be Te Be Te Be Te Be Te Be Te Be Te Be Te Be Te Be Te Be Te Be Te Be Te Be Te Be Te Be Te Be Te Be Te Be Te Be Te Be Te Be Te Be Te Be Te Be Te Be Te Be Te Be Te Be Te Be Te Be Te Be Te Be Te Be Te Be Te", "substrate_atoms": 72, "positions_from_the_learned_potential_A": [[-4.17, -0.02, 7.09], [-6.2, -1.19, 9.15], [-2.09, -1.2, 9.11], [-2.06, 1.2, 10.53], [-4.16, -2.4, 10.59], [-4.12, 0.01, 12.01], [-6.23, -3.59, 12.01], [-4.14, 2.39, 14.3], [-6.21, -1.19, 14.3], [-6.21, 1.19, 16.61], [-2.07, 1.19, 16.61], [-8.28, -0.0, 18.12], [-4.14, -0.0, 18.12], [-4.14, 2.39, 19.63], [-6.21, -1.19, 19.63], [-2.07, 1.19, 21.94], [-6.21, 1.19, 21.94], [-4.17, -0.01, 24.14], [-18.61, -10.73, 24.16], [-6.25, -1.21, 25.67], [-2.06, -1.18, 25.6], [-2.1, 1.19, 27.01], [-4.14, -2.38, 27.02], [-4.18, -0.0, 29.11], [-10.38, -3.6, 7.09], [-12.41, -4.77, 9.15], [-8.29, -4.79, 9.11], [-8.26, -2.38, 10.53], [-10.37, -5.99, 10.59], [-10.33, -3.57, 12.01], [-12.43, -7.18, 12.01], [-10.35, -1.19, 14.3], [-12.41, -4.78, 14.3], [-12.41, -2.39, 16.61], [-8.28, -2.39, 16.61], [-14.48, -3.58, 18.12], [-10.35, -3.58, 18.12], [-10.35, -1.19, 19.63], [-12.41, -4.78, 19.63], [-8.28, -2.39, 21.94], [-12.41, -2.39, 21.94], [-10.36, -3.58, 24.18], [-6.22, -3.58, 24.16], [-12.42, -4.78, 25.71], [-8.27, -4.77, 25.67], [-8.29, -2.39, 27.08], [-10.33, -5.95, 27.12], [-10.31, -3.55, 29.29], [-16.58, -7.19, 7.09], [-18.61, -8.36, 9.15], [-14.5, -8.37, 9.11], [-14.47, -5.97, 10.53], [-16.58, -9.57, 10.59], [-16.54, -7.16, 12.01], [-0.02, -0.01, 12.01], [-16.55, -4.78, 14.3], [-18.62, -8.36, 14.3], [-18.62, -5.97, 16.61], [-14.48, -5.97, 16.61], [-20.69, -7.17, 18.12], [-16.55, -7.17, 18.12], [-16.55, -4.78, 19.63], [-18.62, -8.36, 19.63], [-14.48, -5.97, 21.94], [-18.62, -5.97, 21.94], [-16.57, -7.17, 24.15], [-12.38, -7.14, 24.17], [-18.65, -8.37, 25.68], [-14.46, -8.34, 25.6], [-14.49, -5.97, 27.01], [-16.53, -9.53, 27.05], [-16.5, -7.12, 29.13], [-18.0, -10.32, 49.88], [-1.31, 1.7, 50.51], [-2.37, 1.09, 48.39], [-16.47, -9.44, 48.29], [-17.65, -10.12, 46.28], [-1.21, 1.76, 46.31], [-2.38, 1.09, 44.29], [-16.46, -9.43, 44.29], [-17.64, -10.11, 42.27], [-1.2, 1.76, 42.26], [-2.38, 1.09, 40.24], [-16.46, -9.43, 40.24], [-17.64, -10.11, 38.22], [-1.2, 1.76, 38.22], [-2.4, 1.07, 36.27], [-16.44, -9.43, 36.21], [-17.61, -10.1, 34.2], [-1.17, 1.78, 34.27], [-2.65, 0.91, 32.72], [-16.56, -9.51, 32.06], [-13.34, -7.64, 49.88], [-15.28, -6.37, 50.51], [-16.34, -6.97, 48.39], [-11.81, -6.75, 48.29], [-13.0, -7.43, 46.28], [-15.18, -6.31, 46.31], [-16.35, -6.98, 44.29], [-11.81, -6.75, 44.29], [-12.98, -7.43, 42.27], [-15.17, -6.3, 42.26], [-16.35, -6.98, 40.24], [-11.81, -6.75, 40.24], [-12.98, -7.43, 38.22], [-15.17, -6.3, 38.22], [-16.33, -6.97, 36.25], [-11.8, -6.74, 36.17], [-12.94, -7.4, 34.11], [-15.13, -6.28, 34.22], [-16.7, -7.2, 32.76], [-11.91, -6.81, 31.93], [-8.69, -4.95, 49.88], [-10.63, -3.68, 50.51], [-11.68, -4.28, 48.39], [-7.16, -4.06, 48.29], [-8.34, -4.75, 46.28], [-10.52, -3.62, 46.31], [-11.69, -4.29, 44.29], [-7.15, -4.06, 44.29], [-8.33, -4.74, 42.27], [-10.51, -3.61, 42.26], [-11.69, -4.29, 40.24], [-7.15, -4.06, 40.24], [-8.33, -4.74, 38.22], [-10.51, -3.61, 38.22], [-11.69, -4.29, 36.23], [-7.16, -4.07, 36.16], [-8.31, -4.73, 34.1], [-10.51, -3.61, 34.17], [-12.07, -4.52, 32.65], [-7.25, -4.13, 31.92], [-4.03, -2.26, 49.88], [-5.97, -0.99, 50.51], [-7.03, -1.6, 48.39], [-2.5, -1.38, 48.29], [-3.69, -2.06, 46.28], [-5.87, -0.93, 46.31], [-7.04, -1.6, 44.29], [-2.5, -1.37, 44.29], [-3.67, -2.05, 42.27], [-5.86, -0.92, 42.26], [-7.04, -1.6, 40.24], [-2.5, -1.37, 40.24], [-3.67, -2.05, 38.22], [-5.86, -0.92, 38.22], [-7.05, -1.61, 36.24], [-2.51, -1.38, 36.19], [-3.7, -2.07, 34.18], [-5.88, -0.95, 34.17], [-7.4, -1.82, 32.59], [-2.52, -1.4, 32.1]], "relaxed_positions_A": [[-4.17, -0.02, 7.09], [-6.2, -1.19, 9.15], [-2.09, -1.2, 9.11], [-2.06, 1.2, 10.53], [-4.16, -2.4, 10.59], [-4.12, 0.01, 12.01], [-6.23, -3.59, 12.01], [-4.14, 2.39, 14.3], [-6.21, -1.19, 14.3], [-6.21, 1.19, 16.61], [-2.07, 1.19, 16.61], [-8.28, 0.0, 18.12], [-4.14, 0.0, 18.12], [-4.14, 2.39, 19.63], [-6.21, -1.19, 19.63], [-2.07, 1.19, 21.94], [-6.21, 1.19, 21.94], [-4.16, -0.01, 24.19], [-18.61, -10.74, 24.21], [-6.24, -1.21, 25.72], [-2.06, -1.18, 25.68], [-2.1, 1.18, 27.18], [-4.15, -2.39, 27.17], [-4.2, -0.02, 29.16], [-10.38, -3.6, 7.09], [-12.41, -4.77, 9.15], [-8.29, -4.79, 9.11], [-8.26, -2.38, 10.53], [-10.37, -5.99, 10.59], [-10.33, -3.57, 12.01], [-12.43, -7.18, 12.01], [-10.35, -1.19, 14.3], [-12.41, -4.78, 14.3], [-12.41, -2.39, 16.61], [-8.28, -2.39, 16.61], [-14.48, -3.58, 18.12], [-10.35, -3.58, 18.12], [-10.35, -1.19, 19.63], [-12.41, -4.78, 19.63], [-8.28, -2.39, 21.94], [-12.41, -2.39, 21.94], [-10.36, -3.59, 24.23], [-6.22, -3.58, 24.2], [-12.42, -4.78, 25.78], [-8.27, -4.77, 25.73], [-8.28, -2.39, 27.22], [-10.33, -5.96, 27.27], [-10.3, -3.55, 29.3], [-16.58, -7.19, 7.09], [-18.61, -8.36, 9.15], [-14.5, -8.37, 9.11], [-14.47, -5.97, 10.53], [-16.58, -9.57, 10.59], [-16.54, -7.16, 12.01], [-0.02, -0.01, 12.01], [-16.55, -4.78, 14.3], [-18.62, -8.36, 14.3], [-18.62, -5.97, 16.61], [-14.48, -5.97, 16.61], [-20.69, -7.17, 18.12], [-16.55, -7.17, 18.12], [-16.55, -4.78, 19.63], [-18.62, -8.36, 19.63], [-14.48, -5.97, 21.94], [-18.62, -5.97, 21.94], [-16.57, -7.17, 24.2], [-12.38, -7.14, 24.23], [-18.65, -8.37, 25.75], [-14.46, -8.34, 25.68], [-14.49, -5.97, 27.17], [-16.54, -9.54, 27.21], [-16.5, -7.12, 29.18], [-17.99, -10.33, 49.94], [-1.31, 1.69, 50.57], [-2.36, 1.08, 48.45], [-16.46, -9.45, 48.35], [-17.65, -10.13, 46.34], [-1.21, 1.75, 46.37], [-2.37, 1.08, 44.35], [-16.45, -9.44, 44.35], [-17.63, -10.12, 42.33], [-1.19, 1.76, 42.32], [-2.37, 1.08, 40.3], [-16.45, -9.44, 40.3], [-17.63, -10.12, 38.28], [-1.19, 1.76, 38.28], [-2.39, 1.07, 36.3], [-16.44, -9.44, 36.27], [-17.6, -10.11, 34.23], [-1.17, 1.77, 34.32], [-2.65, 0.91, 32.72], [-16.57, -9.51, 32.11], [-13.33, -7.64, 49.94], [-15.27, -6.37, 50.57], [-16.33, -6.98, 48.45], [-11.8, -6.76, 48.35], [-12.99, -7.44, 46.34], [-15.17, -6.31, 46.37], [-16.34, -6.99, 44.35], [-11.8, -6.75, 44.35], [-12.98, -7.43, 42.33], [-15.16, -6.31, 42.32], [-16.34, -6.99, 40.3], [-11.8, -6.75, 40.3], [-12.98, -7.43, 38.28], [-15.16, -6.31, 38.28], [-16.33, -6.98, 36.28], [-11.8, -6.76, 36.24], [-12.93, -7.41, 34.15], [-15.14, -6.29, 34.27], [-16.71, -7.2, 32.78], [-11.92, -6.83, 31.98], [-8.68, -4.96, 49.94], [-10.62, -3.69, 50.57], [-11.67, -4.29, 48.45], [-7.15, -4.07, 48.35], [-8.33, -4.75, 46.34], [-10.52, -3.62, 46.37], [-11.68, -4.3, 44.35], [-7.14, -4.07, 44.35], [-8.32, -4.75, 42.33], [-10.51, -3.62, 42.32], [-11.68, -4.3, 40.3], [-7.14, -4.07, 40.3], [-8.32, -4.75, 38.28], [-10.51, -3.62, 38.28], [-11.68, -4.3, 36.27], [-7.17, -4.08, 36.23], [-8.31, -4.74, 34.14], [-10.52, -3.63, 34.23], [-12.08, -4.53, 32.68], [-7.26, -4.13, 32.0], [-4.02, -2.27, 49.94], [-5.96, -1.0, 50.57], [-7.02, -1.6, 48.45], [-2.49, -1.38, 48.35], [-3.68, -2.06, 46.34], [-5.86, -0.94, 46.37], [-7.03, -1.61, 44.35], [-2.49, -1.38, 44.35], [-3.66, -2.06, 42.33], [-5.85, -0.93, 42.32], [-7.03, -1.61, 40.3], [-2.49, -1.38, 40.3], [-3.66, -2.06, 38.28], [-5.85, -0.93, 38.28], [-7.04, -1.62, 36.28], [-2.51, -1.39, 36.25], [-3.67, -2.06, 34.2], [-5.87, -0.94, 34.24], [-7.38, -1.82, 32.62], [-2.53, -1.41, 32.13]], "largest_force_eV_per_A": 0.02}, "notes_on_the_results": {"warnings": ["RbSmS₂'s bare levels, and so the dipole, are those of its partly filled plane, and may be far from a real surface's. So may the line-up, where the crystals hardly bond.", "The joined cell has next to no gap in r²SCAN, so the offsets depend on how the states there are filled."]}, "run_times": ["structure search with the learned potential PET-MAD and D3 (152 atoms): 243 s on 16 vCPUs (Intel Xeon).", "r²SCAN+rVV10 potentials and edges of a bulk crystal in our DFT code, 2 runs (2 to 4 atoms): 4 to 11 s each on 16 vCPUs (AMD EPYC).", "HSE06 band edges of a bulk crystal in our DFT code (4 atoms): 29 s on 16 vCPUs (AMD EPYC).", "HSE06 band edges of a bulk crystal in our DFT code (2 atoms): 6 s on 16 vCPUs (Intel Xeon).", "r²SCAN+rVV10 relaxation of a slab in our DFT code, 3 runs (72 to 152 atoms): 118 to 1,999 s each on 16 vCPUs (Intel Xeon).", "r²SCAN+rVV10 single point of a slab in our DFT code, 3 runs (72 to 152 atoms): 101 to 1,651 s each on 16 vCPUs (Intel Xeon)."]}